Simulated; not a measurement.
{"material": "Pm-3m SrTiO₃(100) on F-43m CdS(100)", "family": "junctions of semiconductors and insulators", "design": {"substrate": "CdS F-43m", "film": "SrTiO3", "fit": 1}, "method": "One abrupt interface between two stoichiometric slabs in vacuum, at 0 K, with the film strained to the substrate. The bulk runs that line the slabs up are on that build too, but HSE06's edges are from an earlier one, and keep the places that they have there against the middle of r²SCAN+rVV10's gap. Indices are on the axes of each space group's standard setting. Each crystal was relaxed beforehand in r²SCAN+rVV10 in VASP. The learned potential PET-MAD ranked its faces and endings, and with D3 chose the arrangement, and but for magnetic metals and some other magnets set the film's thinning and inner displacements and each slab's far face, which DFT at first holds as they are. On earlier builds of our DFT code (PAW, 480 eV, dipole correction), r²SCAN+rVV10 first relaxed up to 6 Å on each side of the interface, and the same atoms of each slab alone, for up to three pairs of endings. The reported pair is the one that then had the highest work of separation less the cost of its two cuts, which is the potential's less what the bare slabs gain in DFT. Our DFT code's own optimiser moved every atom of the film, in the joined cell and alone, and the substrate's outer layers in the joined cell. The bare substrate stayed as it was. In the joined cell the film also started from the evenly strained crystal's heights, and the lower result counts. Band edges are those of the unstrained bulk crystals in HSE06, plus any spin–orbit shift, lined up by the atoms' potentials in each slab's middle, and followed to the interface along any field there. The spin–orbit shifts of CdS and SrTiO₃ are from r²SCAN in VASP.", "check_against_measurements": {"summary": "The valence offsets were compared with published measurements on 103 pairs, whatever face was measured, and the conduction offsets on 40, many of them derived from measured gaps. They were 0.91 and 0.93 eV off (root mean square). Half of the valence offsets were within 0.38 eV, but 19 missed by over 1 eV, and the worst by 3.9 eV. Sorted afterwards, those with a face that is said to be made neutral by a partly filled plane, or with a warning of a field, did no better than predicting no change, and those with a gap of over 6 eV were about 1.2 eV off. The work and the dipole are unchecked. About a fifth of the library was added after this comparison: most of its magnets, ordered alloys and semimetals, every crystal of over 24 atoms, and those with Pr, Nd or a noble gas.", "properties": {"valence offset": {"bar": "missed, with a mean error in a change of 0.92 eV, against a bar of 0.35 and 1.76 for predicting no change", "least_change_taken_as_resolved": "0.95 eV"}, "conduction offset": {"bar": "missed, with a mean error in a change of 0.70 eV, against a bar of 0.35 and 1.42 for predicting no change", "least_change_taken_as_resolved": "0.95 eV"}}}, "known_limit": "Our DFT code often warns that a k-mesh, which is shifted off Γ, lacks the crystal's symmetry. For 107 bulk crystals with that warning, the HSE06 gaps were within 0.1 eV of VASP's. Its effect on the slabs is untested.", "warnings": ["Nothing tests how far the two crystals would react in time, or whether this interface could be grown. Other faces, endings or oxygen contents can give very different values."], "caution": "Some of these results are doubtful; see the notes after them.", "substrate": {"formula": "CdS", "space_group": "F-43m", "lattice_lengths_A": [5.862, 5.862, 5.862], "face": "(100)", "cells_in_the_ending": 2, "outer_planes_before_relaxing": "Cd, S₂ at 1.5 Å, Cd₂ at 2.9 Å", "on_the_relaxed_bare_face": "each element's outermost atom lies at a depth of 0.0 Å for Cd and 0.2 Å for S", "hse06_gap_eV": 2.11, "r2scan_rvv10_gap_without_spin_orbit_coupling_eV": 1.51, "spin_orbit_coupling_included": true, "bare_ionisation_energy_eV": 6.21, "bare_electron_affinity_eV": 4.1}, "film": {"formula": "SrTiO3", "space_group": "Pm-3m", "lattice_lengths_A": [3.902, 3.902, 3.902], "face": "(100)", "cells_in_the_ending": 1, "outer_planes_before_relaxing": "SrO, TiO₂ at 2.0 Å", "on_the_relaxed_bare_face": "each element's outermost atom lies at a depth of 0.0 Å for O, 0.2 Å for Sr and 1.9 Å for Ti", "note": "The lattice lengths are the unstrained crystal's, and the bare levels the strained film's.", "hse06_gap_eV": 3.34, "r2scan_rvv10_gap_without_spin_orbit_coupling_eV": 2.26, "spin_orbit_coupling_included": true, "bare_ionisation_energy_eV": 4.43, "bare_electron_affinity_eV": 1.09}, "fit": "5 cells of SrTiO₃(100) on 4 of CdS(100), with [02-1] along [01-1], in 68.7 Å² and 189 atoms; the film is strained by −5.0% and −5.0% in the plane, and started at +7.1% along its normal", "values": {"valence_offset_eV": null, "conduction_offset_eV": null, "work_of_separation_J_per_m2": null, "shortest_distance_across_A": 2.75, "interface_dipole_eV": null, "alignment": null}, "standard_errors": {"valence_offset_eV": null, "conduction_offset_eV": null, "interface_dipole_eV": null}, "definitions": {"valence_offset_eV": "The film's valence edge less the substrate's.", "conduction_offset_eV": "The film's conduction edge less the substrate's.", "work_of_separation_J_per_m2": "The energy to part the interface into two relaxed slabs, with the film still strained.", "shortest_distance_across_A": "The shortest distance between an atom of the substrate and one of the film.", "interface_dipole_eV": "How far joining raises the film's levels against the substrate's, from where a common vacuum level puts them.", "standard_errors": "Rough allowances for a field in a slab, charge in r²SCAN's bands or a semimetal's gap on the k-mesh. They aren't statistical, and leave out the method's own error."}, "search": ["CdS(100) is made neutral by a partly filled outer plane, and ends, before relaxing and in 2 cells of its face, in Cd, S₂ at 1.5 Å, Cd₂ at 2.9 Å", "SrTiO₃ ends, before relaxing and in one cell of its face, in SrO, TiO₂ at 2.0 Å"], "other_endings": null, "bonding": "shortest distance across 2.75 Å (O–Cd, the film's atom first); contacts within 1.17 times their covalent radii and 0.7 Å of both atoms' shortest: Sr–S 7.3 per nm² at 2.95–3.08 Å, Sr–Cd 1.5 per nm² at 3.54 Å", "structure": {"cell_A": [[0.0, 8.29, 0.0], [-8.29, 0.0, 0.0], [0.0, 0.0, 56.0]], "symbols": "Cd S S Cd Cd S S Cd Cd S S Cd Cd S S Cd Cd S S Cd Cd S S Cd Cd S S Cd Cd S S Cd Cd S S Cd Cd S S Cd Cd S S Cd Cd S S Cd Cd S S Cd Cd S S Cd Cd S S Cd Cd S S Cd Ti O O Sr O Ti O O Sr O Ti O O Sr O Ti O O Sr O Ti O O Sr O Ti O O Sr O Ti O O Sr O Ti O O Sr O Ti O O Sr O Ti O O Sr O Ti O O Sr O Ti O O Sr O Ti O O Sr O Ti O O Sr O Ti O O Sr O Ti O O Sr O Ti O O Sr O Ti O O Sr O Ti O O Sr O Ti O O Sr O Ti O O Sr O Ti O O Sr O Ti O O Sr O Ti O O Sr O Ti O O Sr O", "substrate_atoms": 64, "positions_from_the_learned_potential_A": [[-4.14, 4.14, 6.74], [-6.47, 4.14, 6.95], [-1.82, 4.14, 6.95], [-6.22, 2.07, 8.44], [-2.07, 2.07, 8.44], [-8.29, 2.06, 9.92], [-0.0, 6.23, 9.92], [-0.0, 0.0, 11.37], [-0.0, 4.15, 11.37], [-6.22, 4.15, 12.84], [-2.07, 4.15, 12.84], [-2.07, 6.22, 14.3], [-2.07, 2.07, 14.3], [-0.0, 2.07, 15.77], [-0.0, 6.22, 15.77], [-4.15, 4.15, 17.23], [0.0, 4.15, 17.23], [-6.22, 4.15, 18.7], [-2.07, 4.15, 18.7], [-6.22, 2.07, 20.16], [-2.07, 2.07, 20.16], [-0.0, 2.07, 21.63], [-0.0, 6.22, 21.63], [-4.15, 4.15, 23.09], [0.0, 4.15, 23.09], [-6.26, 4.04, 24.65], [-2.04, 4.22, 24.65], [-1.95, 6.33, 26.03], [-2.27, 2.14, 26.02], [-0.25, 1.89, 27.64], [-8.08, 6.54, 27.52], [-0.01, 4.21, 27.18], [-8.29, 8.28, 6.74], [-2.32, 8.29, 6.95], [-5.96, 8.29, 6.95], [-2.07, 6.21, 8.44], [-6.22, 6.22, 8.44], [-4.14, 6.21, 9.92], [-4.15, 2.08, 9.92], [-4.15, 4.15, 11.37], [-4.15, 0.0, 11.37], [-2.07, 0.0, 12.84], [-6.22, 0.0, 12.84], [-6.22, 2.07, 14.3], [-6.22, 6.22, 14.3], [-4.15, 6.22, 15.77], [-4.15, 2.07, 15.77], [0.0, 0.0, 17.23], [-4.15, 0.0, 17.23], [-2.07, 0.0, 18.7], [-6.22, 0.0, 18.7], [-2.07, 6.22, 20.16], [-6.22, 6.22, 20.16], [-4.15, 6.22, 21.63], [-4.15, 2.07, 21.63], [0.0, 0.0, 23.09], [-4.15, 0.0, 23.09], [-2.1, 0.07, 24.62], [-6.19, 8.26, 24.62], [-6.43, 1.95, 26.1], [-6.05, 6.14, 25.96], [-3.99, 5.92, 27.58], [-4.34, 2.27, 27.59], [-4.19, 8.24, 27.32], [-3.89, 4.03, 48.99], [-4.71, 5.69, 49.26], [-5.54, 3.2, 49.25], [-6.37, 4.86, 47.01], [-3.88, 4.03, 47.16], [-3.89, 4.03, 44.89], [-4.71, 5.69, 45.12], [-5.54, 3.21, 45.12], [-6.37, 4.86, 42.78], [-3.89, 4.03, 43.04], [-3.88, 4.04, 40.68], [-4.72, 5.69, 40.96], [-5.54, 3.21, 40.96], [-6.37, 4.86, 38.6], [-3.89, 4.03, 38.86], [-3.88, 4.04, 36.5], [-4.72, 5.69, 36.78], [-5.54, 3.21, 36.79], [-6.37, 4.87, 34.49], [-3.89, 4.03, 34.65], [-3.87, 4.04, 32.42], [-4.72, 5.71, 32.53], [-5.53, 3.21, 32.63], [-6.34, 4.91, 30.49], [-3.86, 4.04, 30.56], [-0.57, 5.69, 48.99], [-1.4, 7.35, 49.26], [-2.22, 4.86, 49.25], [-3.05, 6.52, 47.01], [-0.57, 5.69, 47.16], [-0.57, 5.69, 44.89], [-1.4, 7.35, 45.12], [-2.23, 4.86, 45.12], [-3.06, 6.52, 42.78], [-0.57, 5.69, 43.04], [-0.57, 5.69, 40.68], [-1.4, 7.35, 40.96], [-2.23, 4.86, 40.96], [-3.06, 6.52, 38.6], [-0.57, 5.69, 38.86], [-0.57, 5.69, 36.5], [-1.4, 7.35, 36.78], [-2.23, 4.86, 36.79], [-3.06, 6.52, 34.49], [-0.55, 5.7, 34.66], [-0.57, 5.68, 32.38], [-1.4, 7.33, 32.62], [-2.23, 4.86, 32.67], [-3.08, 6.48, 30.49], [-0.62, 5.62, 30.54], [-2.23, 0.72, 48.99], [-3.06, 2.37, 49.26], [-3.88, 8.17, 49.25], [-4.71, 1.55, 47.01], [-2.23, 0.72, 47.16], [-2.23, 0.72, 44.89], [-3.06, 2.38, 45.12], [-3.89, 8.18, 45.12], [-4.71, 1.55, 42.78], [-2.23, 0.72, 43.04], [-2.23, 0.72, 40.68], [-3.06, 2.37, 40.96], [-3.89, 8.18, 40.96], [-4.71, 1.55, 38.6], [-2.23, 0.72, 38.86], [-2.23, 0.72, 36.5], [-3.06, 2.37, 36.78], [-3.89, 8.18, 36.79], [-4.71, 1.54, 34.5], [-2.22, 0.72, 34.65], [-2.21, 0.69, 32.37], [-3.04, 2.36, 32.55], [-3.88, 8.18, 32.58], [-4.7, 1.6, 30.54], [-2.22, 0.65, 30.5], [-7.2, 2.37, 48.99], [-8.03, 4.03, 49.26], [-0.57, 1.54, 49.25], [-1.4, 3.2, 47.01], [-7.2, 2.38, 47.16], [-7.2, 2.38, 44.89], [-8.03, 4.03, 45.12], [-0.57, 1.55, 45.12], [-1.4, 3.21, 42.78], [-7.2, 2.38, 43.04], [-7.2, 2.38, 40.68], [-8.03, 4.03, 40.96], [-0.57, 1.55, 40.96], [-1.4, 3.21, 38.6], [-7.2, 2.38, 38.86], [-7.2, 2.38, 36.5], [-8.03, 4.03, 36.78], [-0.57, 1.55, 36.79], [-1.39, 3.2, 34.49], [-7.21, 2.37, 34.66], [-7.19, 2.38, 32.39], [-8.03, 4.03, 32.63], [-0.56, 1.54, 32.53], [-1.4, 3.14, 30.48], [-7.14, 2.42, 30.54], [-5.54, 7.35, 48.99], [-6.37, 0.71, 49.26], [-7.2, 6.52, 49.25], [-8.03, 8.18, 47.01], [-5.54, 7.35, 47.16], [-5.55, 7.35, 44.89], [-6.37, 0.72, 45.12], [-7.2, 6.52, 45.12], [-8.03, 8.18, 42.78], [-5.54, 7.35, 43.04], [-5.54, 7.35, 40.68], [-6.38, 0.72, 40.96], [-7.2, 6.52, 40.96], [-8.03, 8.18, 38.6], [-5.54, 7.35, 38.86], [-5.54, 7.35, 36.5], [-6.38, 0.72, 36.78], [-7.2, 6.52, 36.79], [-8.03, 8.18, 34.48], [-5.55, 7.33, 34.65], [-5.56, 7.38, 32.37], [-6.36, 0.73, 32.65], [-7.2, 6.51, 32.53], [-8.05, 8.19, 30.26], [-5.57, 7.42, 30.5]], "relaxed_positions_A": [[-4.14, 4.14, 6.74], [-6.47, 4.14, 6.95], [-1.82, 4.14, 6.95], [-6.22, 2.07, 8.44], [-2.07, 2.07, 8.44], [-8.29, 2.06, 9.92], [-0.0, 6.23, 9.92], [0.0, 0.0, 11.37], [0.0, 4.15, 11.37], [-6.22, 4.15, 12.84], [-2.07, 4.15, 12.84], [-2.07, 6.22, 14.3], [-2.07, 2.07, 14.3], [0.0, 2.07, 15.77], [0.0, 6.22, 15.77], [-4.15, 4.15, 17.23], [0.0, 4.15, 17.23], [-6.22, 4.15, 18.7], [-2.07, 4.15, 18.7], [-6.22, 2.07, 20.16], [-2.07, 2.07, 20.16], [0.0, 2.07, 21.63], [0.0, 6.22, 21.63], [-4.15, 4.15, 23.09], [0.0, 4.15, 23.09], [-6.19, 4.07, 24.58], [-2.09, 4.0, 24.5], [-1.49, 6.18, 25.65], [-2.02, 2.13, 26.23], [0.04, 2.44, 27.71], [-6.23, 6.35, 28.15], [-0.05, 4.95, 27.91], [-8.29, 8.28, 6.74], [-2.32, 8.29, 6.95], [-5.96, 8.29, 6.95], [-2.07, 6.21, 8.44], [-6.22, 6.22, 8.44], [-4.14, 6.21, 9.92], [-4.15, 2.08, 9.92], [-4.15, 4.15, 11.37], [-4.15, 0.0, 11.37], [-2.07, 0.0, 12.84], [-6.22, 0.0, 12.84], [-6.22, 2.07, 14.3], [-6.22, 6.22, 14.3], [-4.15, 6.22, 15.77], [-4.15, 2.07, 15.77], [0.0, 0.0, 17.23], [-4.15, 0.0, 17.23], [-2.07, 0.0, 18.7], [-6.22, 0.0, 18.7], [-2.07, 6.22, 20.16], [-6.22, 6.22, 20.16], [-4.15, 6.22, 21.63], [-4.15, 2.07, 21.63], [0.0, 0.0, 23.09], [-4.15, 0.0, 23.09], [-2.08, 0.09, 24.6], [-6.21, 8.42, 24.57], [-6.19, 2.1, 26.23], [-6.91, 6.26, 25.66], [-2.58, 5.54, 27.94], [-4.09, 1.68, 27.68], [-4.03, 7.52, 27.84], [-2.82, 3.7, 48.88], [-3.66, 5.35, 49.09], [-4.48, 2.86, 49.07], [-5.31, 4.53, 46.97], [-2.81, 3.71, 47.03], [-2.83, 3.69, 44.83], [-3.66, 5.35, 45.0], [-4.49, 2.86, 45.02], [-5.31, 4.52, 42.84], [-2.84, 3.68, 42.95], [-2.82, 3.7, 40.76], [-3.66, 5.35, 40.92], [-4.48, 2.87, 40.91], [-5.32, 4.53, 38.77], [-2.81, 3.71, 38.86], [-2.83, 3.7, 36.68], [-3.66, 5.36, 36.84], [-4.49, 2.87, 36.85], [-5.32, 4.51, 34.67], [-2.85, 3.7, 34.79], [-2.84, 3.71, 32.6], [-3.69, 5.36, 32.71], [-4.48, 2.85, 32.79], [-5.27, 4.57, 30.46], [-2.83, 3.69, 30.74], [0.49, 5.34, 48.88], [-0.34, 7.01, 49.08], [-1.17, 4.52, 49.12], [-2.0, 6.18, 46.95], [0.47, 5.32, 47.03], [0.49, 5.35, 44.83], [-0.34, 7.01, 45.01], [-1.17, 4.52, 44.97], [-2.0, 6.18, 42.86], [0.51, 5.38, 42.95], [0.48, 5.35, 40.75], [-0.34, 7.01, 40.91], [-1.17, 4.52, 40.96], [-2.0, 6.18, 38.75], [0.45, 5.32, 38.87], [0.5, 5.36, 36.66], [-0.35, 7.01, 36.85], [-1.16, 4.53, 36.78], [-2.0, 6.18, 34.7], [0.55, 5.41, 34.77], [0.48, 5.33, 32.5], [-0.31, 7.0, 32.7], [-1.18, 4.55, 32.81], [-2.01, 6.19, 30.76], [0.35, 5.22, 30.62], [-1.17, 0.37, 48.88], [-2.0, 2.04, 49.07], [-2.82, 7.84, 49.13], [-3.66, 1.22, 46.96], [-1.19, 0.36, 47.03], [-1.17, 0.38, 44.83], [-2.0, 2.04, 45.01], [-2.83, 7.84, 44.96], [-3.66, 1.2, 42.85], [-1.15, 0.39, 42.95], [-1.18, 0.38, 40.75], [-2.0, 2.04, 40.91], [-2.83, 7.84, 40.97], [-3.66, 1.21, 38.76], [-1.21, 0.36, 38.86], [-1.17, 0.38, 36.68], [-2.0, 2.04, 36.84], [-2.84, 7.84, 36.75], [-3.66, 1.2, 34.7], [-1.12, 0.39, 34.78], [-1.18, 0.37, 32.59], [-2.0, 2.04, 32.74], [-2.83, 7.83, 32.84], [-3.64, 1.29, 30.7], [-1.22, 0.35, 30.71], [-6.14, 2.04, 48.88], [-6.97, 3.69, 49.11], [0.49, 1.2, 49.08], [-0.34, 2.86, 46.96], [-6.15, 2.04, 47.03], [-6.14, 2.03, 44.83], [-6.97, 3.69, 44.99], [0.49, 1.21, 45.02], [-0.34, 2.87, 42.85], [-6.14, 2.03, 42.95], [-6.14, 2.04, 40.75], [-6.97, 3.69, 40.94], [0.48, 1.21, 40.89], [-0.34, 2.86, 38.76], [-6.14, 2.04, 38.87], [-6.15, 2.04, 36.68], [-6.98, 3.7, 36.82], [0.48, 1.21, 36.88], [-0.34, 2.88, 34.7], [-6.16, 2.02, 34.8], [-6.14, 2.06, 32.56], [-6.99, 3.7, 32.79], [0.48, 1.22, 32.7], [-0.38, 2.79, 30.69], [-6.13, 2.09, 30.7], [-4.48, 7.02, 48.88], [-5.31, 0.38, 49.1], [-6.14, 6.18, 49.04], [-6.97, 7.83, 46.97], [-4.46, 7.03, 47.03], [-4.49, 7.01, 44.83], [-5.31, 0.38, 45.0], [-6.14, 6.18, 45.05], [-6.97, 7.84, 42.84], [-4.52, 6.99, 42.95], [-4.48, 7.01, 40.75], [-5.32, 0.38, 40.92], [-6.14, 6.18, 40.87], [-6.97, 7.84, 38.78], [-4.44, 7.04, 38.87], [-4.5, 7.0, 36.66], [-5.32, 0.38, 36.83], [-6.15, 6.18, 36.92], [-6.98, 7.86, 34.66], [-4.58, 6.96, 34.77], [-4.49, 7.04, 32.53], [-5.34, 0.38, 32.75], [-6.15, 6.17, 32.46], [-6.99, 7.88, 30.62], [-4.37, 7.15, 30.65]], "largest_force_eV_per_A": 0.034}, "notes_on_the_results": {"warnings": ["CdS's bare levels, and so the dipole, are those of its partly filled plane, and may be far from a real surface's. So may the line-up, where the crystals hardly bond.", "Alone, the slab of SrTiO₃ carries a field, by which its bare levels were moved 0.25 eV.", "In the slab of SrTiO₃, the elements' potentials have shifted from the bulk's by amounts that differ by 0.65 eV, and their mean places its edges.", "The joined cell has rearranged, moving an atom of S in CdS by 2.2 Å, and another search could end elsewhere.", "Alone, the slab of CdS has rearranged, moving an atom of Cd by 1.2 Å. Its bare levels are that slab's, and the work is measured against it.", "The film is thin, and has vacuum above it, so one under an electrode could keep more polarisation. Where the cell is wide enough, it may have lost its field by splitting into columns that are polarised in opposite directions, in a pattern that depends on the cell and can differ between the joined cell and the film alone. The comparison with measurements had nearly rigid films, and doesn't test a freed one.", "The pairs of endings were ranked with nearly rigid films, and another could come first if its film were freed too. The standard errors don't allow for that, or for a tie.", "In r²SCAN+rVV10 the joined cell has next to no gap, so charge may have passed between the crystals, which can keep the film polarised there. Its structure and bonding are less sure for that.", "Only the first pair of endings had its film freed, so the others' values aren't given."], "why_null": "Values of other_endings, valence_offset_eV, conduction_offset_eV, interface_dipole_eV, alignment and work_of_separation_J_per_m2 that aren't known to be sound are left out."}, "run_times": ["structure search with the learned potential PET-MAD and D3 (189 atoms): 520 s on 16 vCPUs (AMD EPYC).", "r²SCAN+rVV10 potentials and edges of a bulk crystal in our DFT code, 2 runs (2 to 5 atoms): 4 to 13 s each on 16 vCPUs (AMD EPYC, Intel Xeon).", "HSE06 band edges of a bulk crystal in our DFT code, 2 runs (2 to 5 atoms): 5 to 7 s each on 16 vCPUs (Intel Xeon).", "r²SCAN+rVV10 relaxation of a slab in our DFT code, 7 runs (64 to 189 atoms): 25 to 2,389 s each on 16 vCPUs (AMD EPYC, Intel Xeon).", "r²SCAN+rVV10 single point of a slab in our DFT code, 3 runs (189 atoms): 619 to 851 s each on 60 vCPUs (Intel Xeon).", "r²SCAN+rVV10 single point of a slab in our DFT code, 3 runs (64 to 125 atoms): 57 to 152 s each on 16 vCPUs (AMD EPYC).", "r²SCAN+rVV10 relaxation of a slab in our DFT code (125 atoms): 597 s on 16 vCPUs (AMD EPYC).", "r²SCAN+rVV10 single point of a slab in our DFT code (125 atoms): 563 s on 16 vCPUs (AMD EPYC).", "r²SCAN+rVV10 single point of a slab in our DFT code, 3 runs (189 atoms): 241 to 327 s each on 32 vCPUs (AMD EPYC, Intel Xeon).", "r²SCAN+rVV10 single point of a slab in our DFT code, 3 runs (64 to 125 atoms): 82 to 247 s each on 16 vCPUs (AMD EPYC, Intel Xeon).", "potentials and band edges of a bulk crystal in our DFT code, in r²SCAN+rVV10, 2 runs (2 to 5 atoms): 4 to 9 s each on 16 vCPUs (AMD EPYC, Intel Xeon).", "r²SCAN+rVV10 relaxation of a slab in our DFT code, by its own optimiser, 3 runs (125 to 189 atoms): 162 to 792 s each on 32 vCPUs (AMD EPYC, Intel Xeon).", "HSE06 band edges of CdS, at listed points and over the zone, in our DFT code (2 atoms): 10 s on 16 vCPUs (AMD EPYC).", "HSE06 band edges of SrTiO₃, at listed points and over the zone, in our DFT code (5 atoms): 12 s on 16 vCPUs (Intel Xeon)."]}